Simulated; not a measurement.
{"material": "Cmc2₁ Rb₂Se₃(110) on Pnma SnSe(100)", "family": "junctions of semiconductors and insulators", "design": {"substrate": "SnSe", "film": "Rb2Se3", "fit": 1}, "method": "One abrupt interface between two stoichiometric slabs in vacuum, at 0 K, with the film strained to the substrate. Each crystal was relaxed beforehand in r²SCAN+rVV10 in VASP. The learned potential PET-MAD ranked its faces and endings, and with D3 chose the arrangement, and but for a ferromagnet set the film's thinning and inner displacements and each slab's far face, which DFT holds as they are. r²SCAN+rVV10 in our DFT code (PAW, 480 eV, dipole correction) relaxed up to 6 Å on each side of the interface, and the same atoms of each slab alone, for up to three pairs of endings. The values are those of the pair with the highest work of separation less what its two cuts cost in the potential. Band edges are those of the unstrained bulk crystals in HSE06, plus any spin–orbit shift from r²SCAN in VASP, lined up by the atoms' potentials in each slab's middle, and followed to the interface along any field there.", "check_against_measurements": {"summary": "The valence offsets were compared with published measurements on 103 pairs, whatever face was measured, and the conduction offsets on 40, many of them derived from measured gaps. They were 0.91 and 0.93 eV off (root mean square). Half of the valence offsets were within 0.38 eV, but 19 missed by over 1 eV, and the worst by 3.9 eV. Sorted afterwards, those with a face that is said to be made neutral by a partly filled plane, or with a warning of a field, did no better than predicting no change, and those with a gap of over 6 eV were about 1.2 eV off. The work and the dipole are unchecked. About a fifth of the library was added after this comparison: most of its magnets, ordered alloys and semimetals, every crystal of over 24 atoms, and those with Pr, Nd or a noble gas.", "properties": {"valence offset": {"bar": "missed, with a mean error in a change of 0.92 eV, against a bar of 0.35 and 1.76 for predicting no change", "least_change_taken_as_resolved": "0.95 eV"}, "conduction offset": {"bar": "missed, with a mean error in a change of 0.70 eV, against a bar of 0.35 and 1.42 for predicting no change", "least_change_taken_as_resolved": "0.95 eV"}}}, "warnings": ["Nothing tests whether the two crystals would react, or whether this interface could be grown. Other faces, endings or oxygen contents can give very different values."], "substrate": {"formula": "SnSe", "space_group": "Pnma", "lattice_lengths_A": [11.486, 4.112, 4.608], "face": "(100)", "cells_in_the_ending": 1, "outer_planes_before_relaxing": "Sn, Se at 0.3 Å, Se at 2.7 Å", "hse06_gap_eV": 0.98, "spin_orbit_coupling_included": true, "bare_ionisation_energy_eV": 4.73, "bare_electron_affinity_eV": 3.74}, "film": {"formula": "Rb2Se3", "space_group": "Cmc2_1", "lattice_lengths_A": [7.808, 10.818, 7.88], "face": "(110)", "cells_in_the_ending": 1, "outer_planes_before_relaxing": "RbSe, Se at 1.3 Å, RbSe at 2.1 Å", "hse06_gap_eV": 1.54, "spin_orbit_coupling_included": true, "bare_ionisation_energy_eV": 4.49, "bare_electron_affinity_eV": 2.95}, "fit": "2 cells of Rb₂Se₃(110) on 6 of SnSe(100), with [001] along [010], in 113.7 Å² and 176 atoms; the film is strained by +4.4% and +3.6% in the plane and −2.5% along its normal", "values": {"valence_offset_eV": -0.5, "conduction_offset_eV": 0.06, "work_of_separation_J_per_m2": 0.27, "shortest_distance_across_A": 3.06, "interface_dipole_eV": -0.73, "alignment": "between types I and II, as the two conduction edges are nearly level"}, "standard_errors": {}, "definitions": {"valence_offset_eV": "The film's valence edge less the substrate's.", "conduction_offset_eV": "The film's conduction edge less the substrate's.", "work_of_separation_J_per_m2": "The energy to part the interface into two relaxed slabs, with the film still strained.", "shortest_distance_across_A": "The shortest distance between an atom of the substrate and one of the film.", "interface_dipole_eV": "How far joining raises the film's levels against the substrate's, from where a common vacuum level puts them."}, "search": ["the learned potential PET-MAD, with D3's dispersion, relaxed 32 placings, and has a work of separation of 0.28 J/m² for this one", "SnSe ends, before relaxing and in one cell of its face, in Sn, Se at 0.3 Å, Se at 2.7 Å", "Rb₂Se₃ ends, before relaxing and in one cell of its face, in RbSe, Se at 1.3 Å, RbSe at 2.1 Å"], "other_endings": [], "bonding": "shortest distance across 3.06 Å (Se–Sn, the film's atom first); contacts within 1.17 times their covalent radii and 0.7 Å of both atoms' shortest: Rb–Se 1.8 per nm² at 3.43–3.50 Å, Rb–Sn 3.5 per nm² at 3.69–4.01 Å", "structure": {"cell_A": [[8.224, 0.0, 0.0], [0.0, 13.824, 0.0], [0.0, 0.0, 60.48]], "symbols": "Sn Se Se Sn Sn Se Se Sn Sn Se Se Sn Sn Se Se Sn Sn Se Se Sn Sn Se Se Sn Sn Se Se Sn Sn Se Se Sn Sn Se Se Sn Sn Se Se Sn Sn Se Se Sn Sn Se Se Sn Sn Se Se Sn Sn Se Se Sn Sn Se Se Sn Sn Se Se Sn Sn Se Se Sn Sn Se Se Sn Sn Se Se Sn Sn Se Se Sn Sn Se Se Sn Sn Se Se Sn Sn Se Se Sn Sn Se Se Sn Rb Se Se Rb Se Se Rb Se Se Rb Rb Se Se Rb Se Se Rb Se Se Rb Rb Se Se Rb Se Se Rb Se Se Rb Rb Se Se Rb Se Se Rb Se Se Rb Rb Se Se Rb Se Se Rb Se Se Rb Rb Se Se Rb Se Se Rb Se Se Rb Rb Se Se Rb Se Se Rb Se Se Rb Rb Se Se Rb Se Se Rb Se Se Rb", "substrate_atoms": 96, "positions_from_the_learned_potential_A": [[3.07, 4.13, 6.92], [1.01, 2.27, 7.23], [3.07, 4.58, 9.62], [1.01, 1.81, 9.93], [3.08, 2.87, 12.68], [1.03, 0.09, 13.02], [3.08, 2.39, 15.41], [1.03, 0.56, 15.75], [3.08, 4.04, 18.43], [1.03, 2.22, 18.76], [3.08, 4.52, 21.15], [1.03, 1.74, 21.49], [3.1, 2.78, 24.26], [1.05, 0.1, 24.62], [3.14, 2.43, 27.02], [1.03, 0.72, 27.44], [3.07, 8.73, 6.92], [1.01, 6.88, 7.23], [3.07, 9.18, 9.62], [1.01, 6.42, 9.93], [3.08, 7.48, 12.68], [1.03, 4.7, 13.02], [3.08, 7.0, 15.41], [1.03, 5.17, 15.75], [3.08, 8.65, 18.43], [1.03, 6.82, 18.76], [3.08, 9.13, 21.15], [1.03, 6.35, 21.49], [3.09, 7.51, 24.18], [1.06, 4.64, 24.48], [3.1, 6.98, 26.92], [1.1, 5.1, 27.13], [3.07, 13.34, 6.92], [1.01, 11.49, 7.23], [3.07, 13.79, 9.62], [1.01, 11.03, 9.93], [3.08, 12.08, 12.68], [1.03, 9.3, 13.02], [3.08, 11.61, 15.41], [1.03, 9.78, 15.75], [3.08, 13.26, 18.43], [1.03, 11.43, 18.76], [3.08, 13.74, 21.15], [1.03, 10.96, 21.49], [3.06, 12.05, 24.39], [1.05, 9.33, 24.4], [3.12, 11.62, 27.1], [1.06, 9.59, 27.29], [7.18, 4.13, 6.92], [5.12, 2.27, 7.23], [7.18, 4.58, 9.62], [5.12, 1.81, 9.93], [7.2, 2.87, 12.68], [5.14, 0.09, 13.02], [7.2, 2.39, 15.41], [5.14, 0.56, 15.75], [7.2, 4.04, 18.43], [5.14, 2.22, 18.76], [7.2, 4.52, 21.15], [5.14, 1.74, 21.49], [7.21, 2.8, 24.2], [5.16, 0.07, 24.6], [7.17, 2.45, 26.91], [5.14, 0.54, 27.24], [7.18, 8.73, 6.92], [5.12, 6.88, 7.23], [7.18, 9.18, 9.62], [5.12, 6.42, 9.93], [7.2, 7.48, 12.68], [5.14, 4.7, 13.02], [7.2, 7.0, 15.41], [5.14, 5.17, 15.75], [7.2, 8.65, 18.43], [5.14, 6.82, 18.76], [7.2, 9.13, 21.15], [5.14, 6.35, 21.49], [7.23, 7.53, 24.17], [5.15, 4.65, 24.49], [7.26, 7.0, 26.9], [5.15, 5.15, 27.14], [7.18, 13.34, 6.92], [5.12, 11.49, 7.23], [7.18, 13.79, 9.62], [5.12, 11.03, 9.93], [7.2, 12.08, 12.68], [5.14, 9.3, 13.02], [7.2, 11.61, 15.41], [5.14, 9.78, 15.75], [7.2, 13.26, 18.43], [5.14, 11.43, 18.76], [7.2, 13.74, 21.15], [5.14, 10.96, 21.49], [7.27, 12.08, 24.31], [5.15, 9.32, 24.59], [7.24, 11.49, 27.03], [5.13, 9.74, 27.3], [3.39, 13.58, 53.39], [4.12, 3.19, 53.56], [5.7, 4.45, 52.32], [1.31, 3.54, 51.56], [0.42, 0.02, 51.53], [4.51, 5.21, 50.4], [5.57, 1.67, 50.42], [1.78, 0.67, 49.68], [0.42, 2.25, 48.5], [7.33, 12.6, 48.38], [3.22, 4.24, 47.38], [4.52, 0.77, 47.27], [5.92, 2.33, 46.12], [1.45, 1.3, 45.41], [0.39, 4.67, 45.29], [4.54, 3.09, 44.31], [5.57, 13.36, 44.19], [1.78, 12.31, 43.49], [0.42, 0.08, 42.33], [7.33, 3.51, 42.21], [3.22, 2.06, 41.21], [4.52, 12.41, 41.1], [5.92, 0.15, 39.95], [1.45, 12.95, 39.24], [0.39, 2.49, 39.12], [4.54, 0.91, 38.14], [5.57, 4.27, 38.02], [1.78, 3.22, 37.32], [0.42, 4.81, 36.16], [7.33, 1.33, 36.04], [3.22, 13.71, 35.04], [4.52, 3.32, 34.93], [5.85, 4.91, 33.72], [1.47, 3.85, 33.06], [0.37, 0.32, 33.09], [4.46, 12.53, 31.95], [5.35, 2.13, 31.69], [1.78, 0.99, 31.3], [0.38, 2.36, 29.95], [7.38, 12.84, 30.17], [3.39, 6.67, 53.39], [4.12, 10.1, 53.56], [5.7, 11.36, 52.32], [1.31, 10.45, 51.56], [0.42, 6.93, 51.53], [4.51, 12.13, 50.4], [5.57, 8.59, 50.42], [1.78, 7.58, 49.68], [0.42, 9.17, 48.5], [7.33, 5.68, 48.38], [3.22, 11.15, 47.38], [4.52, 7.68, 47.27], [5.92, 9.24, 46.12], [1.45, 8.21, 45.41], [0.39, 11.58, 45.29], [4.54, 10.0, 44.31], [5.57, 6.44, 44.19], [1.78, 5.4, 43.49], [0.42, 6.99, 42.33], [7.33, 10.42, 42.21], [3.22, 8.97, 41.21], [4.52, 5.5, 41.1], [5.92, 7.06, 39.95], [1.45, 6.03, 39.24], [0.39, 9.4, 39.12], [4.54, 7.82, 38.14], [5.57, 11.18, 38.02], [1.78, 10.13, 37.32], [0.42, 11.72, 36.16], [7.33, 8.24, 36.04], [3.22, 6.79, 35.04], [4.52, 10.23, 34.93], [5.87, 11.82, 33.75], [1.44, 10.81, 33.06], [0.4, 7.22, 33.01], [4.45, 5.58, 31.9], [5.2, 9.04, 31.7], [1.56, 8.01, 31.1], [0.03, 9.56, 30.13], [7.38, 5.79, 30.16]], "relaxed_positions_A": [[3.07, 4.13, 6.92], [1.01, 2.27, 7.23], [3.07, 4.58, 9.62], [1.01, 1.81, 9.93], [3.08, 2.87, 12.68], [1.03, 0.09, 13.02], [3.08, 2.39, 15.41], [1.03, 0.56, 15.75], [3.08, 4.04, 18.43], [1.03, 2.22, 18.76], [3.08, 4.52, 21.15], [1.03, 1.74, 21.49], [3.1, 2.77, 24.23], [1.04, 0.09, 24.62], [3.12, 2.42, 26.99], [1.01, 0.71, 27.41], [3.07, 8.73, 6.92], [1.01, 6.88, 7.23], [3.07, 9.18, 9.62], [1.01, 6.42, 9.93], [3.08, 7.48, 12.68], [1.03, 4.7, 13.02], [3.08, 7.0, 15.41], [1.03, 5.17, 15.75], [3.08, 8.65, 18.43], [1.03, 6.82, 18.76], [3.08, 9.13, 21.15], [1.03, 6.35, 21.49], [3.09, 7.5, 24.17], [1.06, 4.64, 24.46], [3.1, 6.97, 26.89], [1.09, 5.09, 27.1], [3.07, 13.34, 6.92], [1.01, 11.49, 7.23], [3.07, 13.79, 9.62], [1.01, 11.03, 9.93], [3.08, 12.08, 12.68], [1.03, 9.3, 13.02], [3.08, 11.61, 15.41], [1.03, 9.78, 15.75], [3.08, 13.26, 18.43], [1.03, 11.43, 18.76], [3.08, 13.74, 21.15], [1.03, 10.96, 21.49], [3.06, 12.04, 24.36], [1.04, 9.33, 24.38], [3.12, 11.61, 27.07], [1.06, 9.6, 27.24], [7.18, 4.13, 6.92], [5.12, 2.27, 7.23], [7.18, 4.58, 9.62], [5.12, 1.81, 9.93], [7.2, 2.87, 12.68], [5.14, 0.09, 13.02], [7.2, 2.39, 15.41], [5.14, 0.56, 15.75], [7.2, 4.04, 18.43], [5.14, 2.22, 18.76], [7.2, 4.52, 21.15], [5.14, 1.74, 21.49], [7.2, 2.79, 24.17], [5.16, 0.06, 24.61], [7.16, 2.45, 26.87], [5.14, 0.55, 27.24], [7.18, 8.73, 6.92], [5.12, 6.88, 7.23], [7.18, 9.18, 9.62], [5.12, 6.42, 9.93], [7.2, 7.48, 12.68], [5.14, 4.7, 13.02], [7.2, 7.0, 15.41], [5.14, 5.17, 15.75], [7.2, 8.65, 18.43], [5.14, 6.82, 18.76], [7.2, 9.13, 21.15], [5.14, 6.35, 21.49], [7.22, 7.51, 24.16], [5.15, 4.65, 24.49], [7.25, 6.99, 26.88], [5.15, 5.14, 27.13], [7.18, 13.34, 6.92], [5.12, 11.49, 7.23], [7.18, 13.79, 9.62], [5.12, 11.03, 9.93], [7.2, 12.08, 12.68], [5.14, 9.3, 13.02], [7.2, 11.61, 15.41], [5.14, 9.78, 15.75], [7.2, 13.26, 18.43], [5.14, 11.43, 18.76], [7.2, 13.74, 21.15], [5.14, 10.96, 21.49], [7.27, 12.06, 24.29], [5.15, 9.32, 24.58], [7.24, 11.48, 27.01], [5.13, 9.73, 27.28], [3.38, 13.59, 53.38], [4.11, 3.2, 53.55], [5.69, 4.46, 52.31], [1.29, 3.55, 51.55], [0.41, 0.03, 51.52], [4.5, 5.22, 50.39], [5.55, 1.69, 50.41], [1.77, 0.68, 49.67], [0.4, 2.27, 48.49], [7.31, 12.61, 48.37], [3.2, 4.25, 47.37], [4.5, 0.78, 47.25], [5.9, 2.34, 46.11], [1.44, 1.31, 45.4], [0.37, 4.68, 45.28], [4.53, 3.1, 44.3], [5.56, 13.37, 44.18], [1.76, 12.32, 43.48], [0.4, 0.09, 42.32], [7.31, 3.52, 42.2], [3.2, 2.07, 41.2], [4.5, 12.42, 41.09], [5.9, 0.16, 39.94], [1.44, 12.96, 39.23], [0.37, 2.5, 39.11], [4.53, 0.92, 38.13], [5.56, 4.28, 38.01], [1.76, 3.23, 37.31], [0.4, 4.82, 36.15], [7.31, 1.34, 36.03], [3.2, 13.72, 35.03], [4.5, 3.33, 34.92], [5.85, 4.9, 33.71], [1.48, 3.86, 33.05], [0.36, 0.34, 33.1], [4.44, 12.53, 31.95], [5.36, 2.12, 31.69], [1.77, 0.97, 31.3], [0.36, 2.35, 29.96], [7.4, 12.82, 30.17], [3.38, 6.68, 53.38], [4.11, 10.11, 53.55], [5.69, 11.37, 52.31], [1.29, 10.46, 51.55], [0.41, 6.94, 51.52], [4.5, 12.14, 50.39], [5.55, 8.6, 50.41], [1.77, 7.59, 49.67], [0.4, 9.18, 48.49], [7.31, 5.7, 48.37], [3.2, 11.16, 47.37], [4.5, 7.69, 47.25], [5.9, 9.25, 46.11], [1.44, 8.22, 45.4], [0.37, 11.59, 45.28], [4.53, 10.01, 44.3], [5.56, 6.46, 44.18], [1.76, 5.41, 43.48], [0.4, 7.0, 42.32], [7.31, 10.43, 42.2], [3.2, 8.98, 41.2], [4.5, 5.51, 41.09], [5.9, 7.08, 39.94], [1.44, 6.05, 39.23], [0.37, 9.42, 39.11], [4.53, 7.83, 38.13], [5.56, 11.19, 38.01], [1.76, 10.14, 37.31], [0.4, 11.74, 36.15], [7.31, 8.25, 36.03], [3.2, 6.81, 35.03], [4.5, 10.25, 34.92], [5.86, 11.81, 33.73], [1.45, 10.81, 33.05], [0.39, 7.24, 33.02], [4.43, 5.59, 31.91], [5.2, 9.05, 31.7], [1.57, 8.0, 31.12], [0.05, 9.53, 30.13], [7.39, 5.79, 30.17]], "largest_force_eV_per_A": 0.023}, "run_times": ["structure search with the learned potential PET-MAD and D3 (176 atoms): 266 s on 16 vCPUs (AMD EPYC).", "r²SCAN+rVV10 potentials and edges of a bulk crystal in our DFT code, 2 runs (8 to 10 atoms): 10 to 18 s each on 16 vCPUs (AMD EPYC).", "HSE06 band edges of a bulk crystal in our DFT code, 2 runs (8 to 10 atoms): 15 to 28 s each on 16 vCPUs (AMD EPYC).", "r²SCAN+rVV10 relaxation of a slab in our DFT code, 3 runs (80 to 176 atoms): 129 to 503 s each on 16 vCPUs (AMD EPYC, Intel Xeon).", "r²SCAN+rVV10 single point of a slab in our DFT code, 3 runs (80 to 176 atoms): 95 to 471 s each on 16 vCPUs (AMD EPYC)."]}